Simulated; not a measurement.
{"formula": "Bi2O2(SeO4)", "space_group": "Ccce", "property": "band gap", "method": {"name": "HSE06, without phonons or spin–orbit coupling, but for the values that name the coupling", "program": "dft", "known_error": "In our tests on 56 compounds of Tl, Pb or Bi, HSE06 without spin–orbit coupling missed the measured gap by 0.5 eV on average, and was usually too wide."}, "notes": ["HSE06's band edges were sought on its k-mesh, at points where the ground state's bands lie at or near their edges, and where its own levels pointed to a narrower gap. So a place that symmetry doesn't fix is usually taken from those bands, and is only rough.", "The change that spin–orbit coupling makes to the gap is from HSE06 made self-consistent with it.", "In our tests on 16 gaps under 4 eV, HSE06 with the coupling was 0.2 eV narrower than measured on average, and it can be 1 eV narrower in an ionic crystal.", "Coordinates of k are in the reciprocal axes of the conventional cell."], "structure": {"origin_choice": 2, "cell": {"a": 5.727, "b": 15.22, "c": 5.746}, "sites": [["Bi", "8f", 0, 0.5788, 0.25], ["Se", "4a", 0, 0.25, 0.25], ["O", "8h", 0.25, 0, 0.0115], ["O", "16i", 0.1569, 0.1803, 0.4063]], "relaxed_in": "r²SCAN", "starting_structure": "a guess, made by putting other elements into another crystal's structure, and relaxing or resizing it with learned potentials"}, "values": {"band_gap_eV": 3.53, "gap_type": "indirect, but nearly direct", "valence_top_at": "near k = (0, 0, 0.2)", "conduction_bottom_at": "zone-boundary point k = (0, 1, 0)", "least_direct_gap_eV": 3.55, "least_direct_gap_at": "zone-boundary point k = (0, 1, 0)", "band_gap_with_spin_orbit_eV": 3.0, "least_direct_gap_with_spin_orbit_eV": 3.02}, "ground_state": {"method": "r²SCAN", "program": "dft", "energy_above_hull_meV_per_atom": 8, "band_gap_eV": 2.74, "band_gap_with_spin_orbit_eV": 2.26, "magnetic_order": "none"}, "run_times": {"this_property": ["HSE06 single point with band energies, 2 runs (18 atoms, bands at 3 k-points): 40 s (36 k-points) and 2.2 min (3×3×3 k-mesh) on 16 vCPUs.", "HSE06+SOC single point with band energies (18 atoms, 3×3×3 k-mesh, bands at 3 k-points): 2.6 min on 32 vCPUs (AMD EPYC).", "Together these used 2.1 vCPU-hours."]}}